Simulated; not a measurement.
{"material": "R-3m RbTbSe₂(10-11) on P2₁/m TiS₃(001)", "family": "junctions of semiconductors and insulators", "design": {"substrate": "TiS3", "film": "RbTbSe2", "fit": 1}, "method": "One abrupt interface between two stoichiometric slabs in vacuum, at 0 K, with the film strained to the substrate. Indices are on the axes of each space group's standard setting. Each crystal was relaxed beforehand in r²SCAN+rVV10 in VASP. The learned potential PET-MAD ranked its faces and endings, and with D3 chose the arrangement, and but for magnetic metals and some other magnets set the film's thinning and inner displacements and each slab's far face, which DFT holds as they are. r²SCAN+rVV10 in our DFT code (PAW, 480 eV, dipole correction) relaxed up to 6 Å on each side of the interface, and the same atoms of each slab alone, for up to three pairs of endings. The values are those of the pair with the highest work of separation less the cost of its two cuts, which is the potential's less what the bare slabs gain in DFT. Band edges are those of the unstrained bulk crystals in HSE06, plus any spin–orbit shift from r²SCAN in VASP, lined up by the atoms' potentials in each slab's middle, and followed to the interface along any field there.", "check_against_measurements": {"summary": "The valence offsets were compared with published measurements on 103 pairs, whatever face was measured, and the conduction offsets on 40, many of them derived from measured gaps. They were 0.91 and 0.93 eV off (root mean square). Half of the valence offsets were within 0.38 eV, but 19 missed by over 1 eV, and the worst by 3.9 eV. Sorted afterwards, those with a face that is said to be made neutral by a partly filled plane, or with a warning of a field, did no better than predicting no change, and those with a gap of over 6 eV were about 1.2 eV off. The work and the dipole are unchecked. About a fifth of the library was added after this comparison: most of its magnets, ordered alloys and semimetals, every crystal of over 24 atoms, and those with Pr, Nd or a noble gas.", "properties": {"valence offset": {"bar": "missed, with a mean error in a change of 0.92 eV, against a bar of 0.35 and 1.76 for predicting no change", "least_change_taken_as_resolved": "0.95 eV"}, "conduction offset": {"bar": "missed, with a mean error in a change of 0.70 eV, against a bar of 0.35 and 1.42 for predicting no change", "least_change_taken_as_resolved": "0.95 eV"}}}, "known_limit": "Where our DFT code holds a lanthanide's 4f shell in the core, it uses pslibrary's PAW files with an added f projector. That projector was set by agreement with VASP, so a repeat in VASP isn't wholly independent.", "warnings": ["The 4f electrons of Tb are held in the core, as for a trivalent atom, by pslibrary's PAW files with an added f projector that was set by agreement with VASP.", "Nothing tests how far the two crystals would react in time, or whether this interface could be grown. Other faces, endings or oxygen contents can give very different values."], "caution": "Some of these results are doubtful; see the notes after them.", "substrate": {"formula": "TiS3", "space_group": "P2_1/m", "lattice_lengths_A": [4.988, 3.403, 8.81], "face": "(001)", "cells_in_the_ending": 1, "outer_planes_before_relaxing": "S₂, Ti at 1.5 Å, S at 2.4 Å", "on_the_relaxed_bare_face": "each element's outermost atom lies at a depth of 0.0 Å for S and 1.5 Å for Ti", "hse06_gap_eV": 1.09, "r2scan_rvv10_gap_without_spin_orbit_coupling_eV": 0.49, "spin_orbit_coupling_included": false, "bare_ionisation_energy_eV": 5.84, "bare_electron_affinity_eV": 4.76}, "film": {"formula": "RbTbSe2", "space_group": "R-3m", "lattice_lengths_A": [4.215, 4.215, 23.7], "face": "(10-11)", "cells_in_the_ending": 2, "outer_planes_before_relaxing": "Rb, Se₂ at 0.8 Å, Tb₂ at 1.8 Å, Se₂ at 2.8 Å", "on_the_relaxed_bare_face": "each element's outermost atom lies at a depth of 0.0 Å for Rb, 1.0 Å for Se and 2.2 Å for Tb", "note": "The lattice lengths are the unstrained crystal's, and the bare levels the strained film's.", "hse06_gap_eV": 2.54, "r2scan_rvv10_gap_without_spin_orbit_coupling_eV": 2.22, "spin_orbit_coupling_included": true, "bare_ionisation_energy_eV": 4.5, "bare_electron_affinity_eV": 1.96}, "fit": "2 cells of RbTbSe₂(10-11) on 4 of TiS₃(001), with [01-1-1] along [1-20], in 67.9 Å² and 136 atoms; the film is strained by +3.1% and −2.3% in the plane and +0.1% along its normal", "values": {"valence_offset_eV": 0.44, "conduction_offset_eV": 1.89, "work_of_separation_J_per_m2": 0.26, "shortest_distance_across_A": 3.4, "interface_dipole_eV": -0.91, "alignment": "staggered (type II), with the lower conduction edge in TiS₃ and the higher valence edge in RbTbSe₂"}, "standard_errors": {}, "definitions": {"valence_offset_eV": "The film's valence edge less the substrate's.", "conduction_offset_eV": "The film's conduction edge less the substrate's.", "work_of_separation_J_per_m2": "The energy to part the interface into two relaxed slabs, with the film still strained.", "shortest_distance_across_A": "The shortest distance between an atom of the substrate and one of the film.", "interface_dipole_eV": "How far joining raises the film's levels against the substrate's, from where a common vacuum level puts them."}, "search": ["the learned potential PET-MAD, with D3's dispersion, relaxed 32 placings, and has a work of separation of 0.35 J/m² for this one", "TiS₃ ends, before relaxing and in one cell of its face, in S₂, Ti at 1.5 Å, S at 2.4 Å", "RbTbSe₂(10-11) is made neutral by a partly filled outer plane, and ends, before relaxing and in 2 cells of its face, in Rb, Se₂ at 0.8 Å, Tb₂ at 1.8 Å, Se₂ at 2.8 Å", "the potential has no spin, and was given Y in place of Tb"], "other_endings": [], "bonding": "shortest distance across 3.40 Å (Rb–S, the film's atom first); contacts within 1.17 times their covalent radii and 0.7 Å of both atoms' shortest: Rb–S 5.9 per nm² at 3.40–3.44 Å", "structure": {"cell_A": [[6.806, 4.988, 0.0], [-6.806, 4.988, 0.0], [0.0, 0.0, 57.6]], "symbols": "S S Ti S S Ti S S S S Ti S S Ti S S S S Ti S S Ti S S S S Ti S S Ti S S S S Ti S S Ti S S S S Ti S S Ti S S S S Ti S S Ti S S S S Ti S S Ti S S S S Ti S S Ti S S S S Ti S S Ti S S S S Ti S S Ti S S S S Ti S S Ti S S Rb Se Se Tb Tb Se Se Rb Rb Se Se Tb Tb Se Se Rb Rb Se Se Tb Tb Se Se Rb Rb Se Se Tb Tb Se Se Rb Rb Se Se Tb Tb Se Se Rb", "substrate_atoms": 96, "positions_from_the_learned_potential_A": [[4.26, 4.88, 6.86], [-2.56, 6.91, 6.86], [-0.85, 5.89, 8.36], [-0.85, 8.39, 9.26], [-2.55, 5.89, 10.12], [4.25, 3.39, 11.02], [-0.85, 7.36, 12.51], [5.96, 4.4, 12.54], [-2.55, 6.02, 15.57], [-2.55, 8.05, 15.6], [-0.85, 7.02, 17.09], [5.96, 4.53, 17.98], [-2.55, 7.02, 18.86], [4.25, 4.53, 19.76], [-0.85, 8.49, 21.24], [-0.85, 5.53, 21.27], [-2.55, 7.16, 24.31], [4.25, 4.2, 24.33], [-0.85, 8.16, 25.82], [-0.85, 5.66, 26.72], [4.26, 3.17, 27.58], [-2.55, 5.66, 28.47], [5.95, 4.65, 30.0], [-0.85, 6.69, 29.98], [0.86, 4.88, 6.86], [0.84, 1.92, 6.86], [-4.25, 5.89, 8.36], [2.55, 3.4, 9.26], [0.85, 0.9, 10.12], [0.85, 3.39, 11.02], [2.55, 2.37, 12.51], [2.55, 4.4, 12.54], [0.85, 1.03, 15.57], [0.85, 3.06, 15.6], [2.55, 2.03, 17.09], [2.55, 4.53, 17.98], [0.85, 2.03, 18.86], [0.85, 4.53, 19.76], [2.55, 3.51, 21.24], [-4.25, 5.53, 21.27], [0.85, 2.17, 24.31], [0.85, 4.2, 24.33], [2.55, 3.17, 25.82], [-4.25, 5.67, 26.71], [0.85, 3.17, 27.58], [0.85, 0.67, 28.48], [2.57, 4.63, 29.96], [-4.24, 6.65, 29.99], [-5.95, 4.88, 6.86], [0.84, 6.91, 6.86], [2.55, 5.89, 8.36], [-4.25, 3.4, 9.26], [0.85, 5.89, 10.12], [0.85, 8.38, 11.02], [2.55, 7.36, 12.51], [-4.25, 4.4, 12.54], [0.85, 6.02, 15.57], [0.85, 8.05, 15.6], [2.55, 7.02, 17.09], [-4.25, 4.53, 17.98], [0.85, 7.02, 18.86], [-5.96, 4.53, 19.76], [-4.25, 3.51, 21.24], [2.55, 5.53, 21.27], [0.85, 7.16, 24.31], [0.85, 9.18, 24.33], [-4.25, 3.17, 25.82], [2.55, 5.67, 26.72], [0.85, 8.16, 27.58], [0.85, 5.67, 28.48], [-4.25, 4.62, 29.96], [2.54, 6.67, 30.01], [-2.55, 4.88, 6.86], [-2.56, 1.92, 6.86], [-0.85, 0.9, 8.36], [-0.85, 3.4, 9.26], [4.25, 5.89, 10.12], [-2.55, 3.39, 11.02], [-0.85, 2.37, 12.51], [-0.85, 4.4, 12.54], [4.25, 6.02, 15.57], [-2.55, 3.06, 15.6], [-0.85, 2.03, 17.09], [-0.85, 4.53, 17.98], [-2.55, 2.03, 18.86], [-2.55, 4.53, 19.76], [-0.85, 3.51, 21.24], [5.96, 5.53, 21.27], [-2.55, 2.17, 24.31], [-2.55, 4.2, 24.33], [-0.85, 3.17, 25.82], [-0.85, 0.67, 26.72], [-2.55, 3.17, 27.58], [4.26, 5.67, 28.48], [-0.86, 4.66, 29.98], [-0.85, 1.69, 29.95], [-1.86, 2.25, 50.74], [-2.16, 5.38, 49.74], [1.22, 2.95, 49.75], [3.76, 2.78, 48.6], [0.37, 5.34, 48.57], [3.25, 5.57, 47.88], [-0.23, 8.05, 47.82], [-3.71, 3.81, 47.13], [-0.19, 1.29, 47.09], [-3.66, 7.03, 46.02], [-0.24, 4.53, 46.01], [2.55, 4.74, 45.16], [-0.87, 7.22, 45.16], [1.85, 7.34, 44.21], [5.25, 4.85, 44.21], [-4.99, 5.58, 43.36], [-1.58, 3.08, 43.36], [1.79, 3.81, 42.52], [-1.61, 6.3, 42.52], [1.15, 6.42, 41.56], [4.55, 3.92, 41.56], [0.51, 9.03, 40.59], [3.91, 6.53, 40.59], [0.47, 2.27, 39.75], [-2.93, 4.76, 39.75], [0.44, 5.49, 38.91], [3.85, 2.99, 38.91], [-0.23, 8.11, 37.92], [3.16, 5.61, 37.92], [-0.87, 0.82, 37.1], [-4.26, 3.31, 37.1], [-0.88, 4.05, 36.03], [-4.16, 6.5, 35.93], [-0.88, 7.28, 35.29], [2.46, 4.77, 35.26], [5.33, 5.01, 34.51], [1.94, 7.56, 34.48], [-2.32, 2.43, 33.43], [-5.75, 4.95, 33.42], [0.85, 3.19, 32.47]], "relaxed_positions_A": [[4.26, 4.88, 6.86], [-2.56, 6.91, 6.86], [-0.85, 5.89, 8.36], [-0.85, 8.39, 9.26], [-2.55, 5.89, 10.12], [4.25, 3.39, 11.02], [-0.85, 7.36, 12.51], [5.96, 4.4, 12.54], [-2.55, 6.02, 15.57], [-2.55, 8.05, 15.6], [-0.85, 7.02, 17.09], [5.96, 4.53, 17.98], [-2.55, 7.02, 18.86], [4.25, 4.53, 19.76], [-0.85, 8.49, 21.24], [-0.85, 5.53, 21.27], [-2.55, 7.16, 24.31], [4.25, 4.2, 24.33], [-0.85, 8.16, 25.82], [-0.85, 5.67, 26.72], [4.25, 3.17, 27.59], [-2.56, 5.67, 28.49], [5.95, 4.66, 30.02], [-0.85, 6.69, 30.0], [0.86, 4.88, 6.86], [0.84, 1.92, 6.86], [-4.25, 5.89, 8.36], [2.55, 3.4, 9.26], [0.85, 0.9, 10.12], [0.85, 3.39, 11.02], [2.55, 2.37, 12.51], [2.55, 4.4, 12.54], [0.85, 1.03, 15.57], [0.85, 3.06, 15.6], [2.55, 2.03, 17.09], [2.55, 4.53, 17.98], [0.85, 2.03, 18.86], [0.85, 4.53, 19.76], [2.55, 3.51, 21.24], [-4.25, 5.53, 21.27], [0.85, 2.17, 24.31], [0.85, 4.2, 24.33], [2.55, 3.17, 25.82], [-4.25, 5.67, 26.72], [0.85, 3.17, 27.59], [0.85, 0.67, 28.49], [2.57, 4.65, 29.99], [-4.25, 6.66, 30.0], [-5.95, 4.88, 6.86], [0.84, 6.91, 6.86], [2.55, 5.89, 8.36], [-4.25, 3.4, 9.26], [0.85, 5.89, 10.12], [0.85, 8.38, 11.02], [2.55, 7.36, 12.51], [-4.25, 4.4, 12.54], [0.85, 6.02, 15.57], [0.85, 8.05, 15.6], [2.55, 7.02, 17.09], [-4.25, 4.53, 17.98], [0.85, 7.02, 18.86], [-5.96, 4.53, 19.76], [-4.25, 3.51, 21.24], [2.55, 5.53, 21.27], [0.85, 7.16, 24.31], [0.85, 9.18, 24.33], [-4.25, 3.17, 25.82], [2.55, 5.67, 26.72], [0.85, 8.16, 27.59], [0.85, 5.67, 28.49], [-4.26, 4.63, 29.97], [2.55, 6.69, 30.0], [-2.55, 4.88, 6.86], [-2.56, 1.92, 6.86], [-0.85, 0.9, 8.36], [-0.85, 3.4, 9.26], [4.25, 5.89, 10.12], [-2.55, 3.39, 11.02], [-0.85, 2.37, 12.51], [-0.85, 4.4, 12.54], [4.25, 6.02, 15.57], [-2.55, 3.06, 15.6], [-0.85, 2.03, 17.09], [-0.85, 4.53, 17.98], [-2.55, 2.03, 18.86], [-2.55, 4.53, 19.76], [-0.85, 3.51, 21.24], [5.96, 5.53, 21.27], [-2.55, 2.17, 24.31], [-2.55, 4.2, 24.33], [-0.85, 3.17, 25.82], [-0.85, 0.68, 26.72], [-2.55, 3.17, 27.59], [4.26, 5.67, 28.49], [-0.86, 4.65, 29.99], [-0.85, 1.7, 29.96], [-1.86, 2.25, 50.7], [-2.15, 5.38, 49.7], [1.23, 2.95, 49.71], [3.77, 2.78, 48.56], [0.38, 5.34, 48.53], [3.26, 5.57, 47.84], [-0.22, 8.04, 47.78], [-3.7, 3.81, 47.09], [-0.18, 1.29, 47.05], [-3.65, 7.03, 45.98], [-0.23, 4.52, 45.97], [2.55, 4.74, 45.12], [-0.87, 7.22, 45.12], [1.86, 7.34, 44.17], [5.26, 4.85, 44.17], [-4.98, 5.57, 43.32], [-1.58, 3.08, 43.32], [1.8, 3.81, 42.48], [-1.6, 6.3, 42.48], [1.15, 6.42, 41.52], [4.56, 3.92, 41.52], [0.51, 9.02, 40.55], [3.92, 6.53, 40.55], [0.48, 2.27, 39.71], [-2.92, 4.76, 39.71], [0.45, 5.49, 38.87], [3.85, 2.99, 38.87], [-0.23, 8.11, 37.92], [3.17, 5.61, 37.92], [-0.85, 0.83, 37.04], [-4.24, 3.32, 37.05], [-0.91, 4.06, 36.0], [-4.17, 6.51, 35.92], [-0.88, 7.27, 35.24], [2.46, 4.77, 35.22], [5.32, 4.99, 34.48], [1.93, 7.54, 34.47], [-2.34, 2.41, 33.32], [-5.76, 4.95, 33.33], [0.84, 3.21, 32.55]], "largest_force_eV_per_A": 0.012}, "notes_on_the_results": {"warnings": ["RbTbSe₂'s bare levels, and so the dipole, are those of its partly filled plane, and may be far from a real surface's. So may the line-up, where the crystals hardly bond."]}, "run_times": ["structure search with the learned potential PET-MAD and D3 (136 atoms): 354 s on 16 vCPUs (AMD EPYC).", "r²SCAN+rVV10 potentials and edges of a bulk crystal in our DFT code, 2 runs (4 to 8 atoms): 4 to 6 s each on 16 vCPUs (AMD EPYC).", "HSE06 band edges of a bulk crystal in our DFT code (8 atoms): 6 s on 16 vCPUs (AMD EPYC).", "HSE06 band edges of a bulk crystal in our DFT code (4 atoms): 34 s on 16 vCPUs (AMD EPYC).", "r²SCAN+rVV10 relaxation of a slab in our DFT code, 3 runs (40 to 136 atoms): 69 to 184 s each on 16 vCPUs (AMD EPYC, Intel Xeon).", "r²SCAN+rVV10 single point of a slab in our DFT code, 3 runs (40 to 136 atoms): 104 to 379 s each on 16 vCPUs (Intel Xeon)."]}